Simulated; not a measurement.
{"subject": "a clean grain boundary", "material": "NiAl (CsCl type)", "boundary": "Σ9 (114)[1-10] symmetric tilt boundary", "method": "Plane-wave PAW DFT in our DFT code, at 0 K, without vibrations or spin–orbit coupling. The cell is a periodic bicrystal of 68 atoms, with two equivalent boundaries about 12 Å apart. r²SCAN relaxed its atoms (to 0.01 eV/Å, from a shaken start in place of the program's test for saddles) and its third vector, with the other two held at r²SCAN's bulk lattice. The boundary's energy is the bicrystal's excess over the perfect crystal, on the same k-points in the plane. The work of separation is the energy to part one boundary into two faces in the same repeat, so it has no plastic work and no larger reconstruction. The faces are as the cut leaves them, and may keep part of the boundary. r²SCAN relaxed the faces on a coarser mesh, and their energy is on the bicrystal's. The values in PBEsol and RPBE are single points on r²SCAN's structures, scaled evenly to each method's own bulk volume. The bicrystal's mesh has 96 k-points, a Gaussian smearing of 0.15 eV is extrapolated to none, and the smooth cutoff's middle is 480 eV in r²SCAN, 450 eV in PBEsol and 450 eV in RPBE. The search for lower electronic states was on for these energies.", "search": "Potentials only proposed the structures. 1,270 trials, many with annealing, varied the grains' slide and the boundary's number of atoms, in repeats of up to 2 coincidence cells, at the crystal's own composition. Most ran on the learned potential NEP89, and the learned potential PET-MAD ranked the best. The first two searches, which were independent, ended on the same energy. r²SCAN relaxed 4 candidates, and this is the lowest that ended soundly, or the simplest within 0.003 J/m² plus 0.7% of it. The cut is the weakest that the potential found among 55 flat and wavy ones, with the two weakest compared in r²SCAN.", "lab_check": "Our energies of conducting compounds' boundaries have no lab check, as we found no usable measurement.", "our_tests": "These are of samples from all our crystals. Of 62 boundaries searched again, about three times as long and from other seeds, 4 fell by 3 to 5% in energy and no other by over 1%. In 30, grains 1.7 times as thick changed the energy by 1.3% on average (at most 6.5%), and the excess volume by 0.03 Å (10% of its mean). Relaxing 13 again, with no symmetry and the program's own tolerances and test for saddles, left 12 within 0.5%, while one grain of the other transformed. On six, VASP's r²SCAN was within 3% of our DFT code's in the work of separation, and in the energy within 4%, or 0.003 J/m² for a twin of 0.02.", "doubts": ["Its work of separation is an upper bound, as a larger repeat or a further search may find a weaker cut."], "geometry": {"relation": "The upper grain is the lower one turned by 180° about the boundary's normal.", "disorientation_deg": 38.9, "lower_grain's_directions": {"x": "[1-10]", "y": "[22-1]"}, "r²SCAN_lattice_constants_A": [2.864, 2.864, 2.864], "in_series": ["symmetric tilt about [1-10], at 38.9° (the tilt angle, which is 0° on (001))", "the misorientation of the (114) twin, on other planes through [1-10], at 0.0° (the plane's inclination to (114))"]}, "boundary_energy_J_m2": {"r²SCAN": 1.108, "PBEsol": 1.042, "RPBE": 0.906}, "work_of_separation_J_m2": {"r²SCAN": 3.75, "PBEsol": 3.87, "RPBE": 3.05}, "agreement": "The methods agree on the sign of the boundary's energy, and span 18% of r²SCAN's value. The methods agree on the sign of the work of separation, and span 22% of r²SCAN's value.", "r²SCAN_form": {"about": "A bond joins unlike atoms within 3.1 Å, so any between like atoms go uncounted. An atom is disturbed if its nearest shells, of twelve or more atoms, lie, as a root mean square, over a tenth of the shortest bond from their places in either grain. A hole's radius is the distance from its middle to the nearest nucleus. Counts are for one boundary.", "excess_volume_A3_per_A2": 0.34, "repeat_in_coincidence_cells": 1, "repeat's_area_A2": 34.8, "the_boundary's_plane_is": "a glide plane", "disturbed_atoms_per_nm2": 40.2, "net_bonds_missing_per_nm2": 11.5, "bonds_cut_in_separation_per_nm2": 34.5, "shortest_distances_A": {"bicrystal": {"Al–Al": 2.61, "Al–Ni": 2.33, "Ni–Ni": 2.57}, "bulk": {"Al–Al": 2.86, "Al–Ni": 2.48, "Ni–Ni": 2.86}}, "roomiest_hole's_radius_A": {"bicrystal": 1.94, "bulk": 1.6}}, "r²SCAN_sites": {"about": "The 9 most disturbed of the boundary's unlike sites, and then the bulk's.", "columns": ["element", "height_over_the_boundary_A", "in_each_repeat", "bonds", "shortest_bond_A", "mean_bond_A", "voronoi_volume_A3"], "rows": [["Ni", 0.66, 2, 7, 2.33, 2.42, 11.4], ["Al", 0.63, 2, 7, 2.39, 2.44, 12.0], ["Al", 0.91, 2, 8, 2.43, 2.65, 14.3], ["Ni", 1.1, 2, 8, 2.51, 2.61, 13.5], ["Al", 1.92, 2, 7, 2.42, 2.46, 12.2], ["Ni", 2.58, 2, 8, 2.39, 2.5, 12.1], ["Ni", 1.83, 2, 7, 2.42, 2.48, 12.3], ["Al", 2.55, 2, 8, 2.33, 2.47, 11.8], ["Ni", 3.14, 2, 8, 2.42, 2.5, 11.9], ["Ni", "bulk", null, 8, 2.48, 2.48, 11.7], ["Al", "bulk", null, 8, 2.48, 2.48, 11.7]]}, "r²SCAN_other_forms": [{"repeat_in_coincidence_cells": 1, "boundary_energy_J_m2": 1.144, "excess_volume_A3_per_A2": 0.38}, {"repeat_in_coincidence_cells": 2, "boundary_energy_J_m2": 1.32, "excess_volume_A3_per_A2": 0.38}], "r²SCAN_structure": {"about": "The relaxed bicrystal, in Cartesian Å. One boundary lies at z = 11.81, and the other at about 0.", "cell": [[4.05, 0.0, 0.0], [0.0, 8.591, 0.0], [0.0, 0.0, 23.627]], "atoms": ["Al 2.02 4.13 0.63", "Ni 0.00 8.47 0.66", "Al 0.00 6.06 0.91", "Ni 2.02 1.67 1.10", "Ni 0.00 3.56 1.83", "Al 2.02 7.87 1.92", "Al 0.00 1.24 2.55", "Ni 2.02 5.51 2.58", "Ni 0.00 7.38 3.14", "Al 2.02 3.10 3.19", "Al 0.00 5.01 3.85", "Ni 2.02 0.72 3.92", "Ni 0.00 2.64 4.54", "Al 2.02 6.93 4.57", "Ni 2.02 4.54 5.22", "Al 0.00 0.23 5.23", "Al 2.02 2.15 5.91", "Ni 0.00 6.44 5.91", "Al 0.00 4.07 6.58", "Ni 2.02 8.35 6.59", "Al 2.02 5.96 7.25", "Ni 0.00 1.66 7.27", "Ni 2.02 3.57 7.89", "Al 0.00 7.88 7.96", "Al 2.02 1.20 8.62", "Ni 0.00 5.51 8.67", "Ni 2.02 7.38 9.23", "Al 0.00 3.06 9.26", "Al 2.02 5.02 9.90", "Ni 0.00 0.74 9.98", "Ni 2.02 2.63 10.71", "Al 0.00 6.83 10.90", "Ni 0.00 4.41 11.15", "Al 2.02 0.16 11.18", "Al 2.02 4.46 12.45", "Ni 0.00 0.12 12.48", "Al 0.00 2.54 12.72", "Ni 2.02 6.92 12.91", "Ni 0.00 5.03 13.65", "Al 2.02 0.72 13.73", "Al 0.00 7.36 14.37", "Ni 2.02 3.08 14.40", "Ni 0.00 1.21 14.95", "Al 2.02 5.50 15.01", "Al 0.00 3.58 15.66", "Ni 2.02 7.87 15.74", "Ni 0.00 5.95 16.36", "Al 2.02 1.66 16.38", "Ni 2.02 4.05 17.03", "Al 0.00 8.36 17.04", "Al 2.02 6.44 17.72", "Ni 0.00 2.15 17.72", "Al 0.00 4.52 18.40", "Ni 2.02 0.24 18.41", "Al 2.02 2.63 19.06", "Ni 0.00 6.93 19.08", "Ni 2.02 5.02 19.70", "Al 0.00 0.71 19.78", "Al 2.02 7.39 20.43", "Ni 0.00 3.08 20.49", "Ni 2.02 1.22 21.04", "Al 0.00 5.53 21.07", "Al 2.02 3.57 21.71", "Ni 0.00 7.85 21.79", "Ni 2.02 5.96 22.53", "Al 0.00 1.76 22.72", "Ni 0.00 4.18 22.97", "Al 2.02 8.43 22.99"]}, "run_times": ["search for the boundary's low forms, on the learned potential NEP89 (in LAMMPS) and the learned potential PET-MAD, 2 runs: 531 to 731 s each on 16 vCPUs (AMD EPYC).", "r²SCAN relaxation of the bulk, in our DFT code (2 atoms): 13 s on 16 vCPUs (AMD EPYC).", "r²SCAN relaxation of one form of the boundary, with single points of it and of the perfect crystal, in our DFT code, 3 runs (68 atoms): 119 to 147 s each on 16 vCPUs (AMD EPYC).", "r²SCAN relaxation of one form of the boundary, with single points of it and of the perfect crystal, in our DFT code (140 atoms): 246 s on 32 vCPUs (AMD EPYC).", "r²SCAN single points of the bicrystal and the perfect crystal, in our DFT code, 2 runs (68 atoms): 304 to 547 s each on 16 vCPUs (AMD EPYC).", "search for the weakest cut, on the learned potential PET-MAD (68 atoms): 43 s on 16 vCPUs (Intel Xeon).", "r²SCAN relaxation and single point of the cleaved cell, in our DFT code, 2 runs (68 atoms): 390 to 436 s each on 16 vCPUs (AMD EPYC).", "PBEsol relaxation of the bulk, in our DFT code (2 atoms): 12 s on 16 vCPUs (AMD EPYC).", "PBEsol single points of the bicrystal and the perfect crystal, in our DFT code (68 atoms): 141 s on 16 vCPUs (AMD EPYC).", "PBEsol single point of the cleaved cell, in our DFT code (68 atoms): 193 s on 16 vCPUs (AMD EPYC).", "RPBE relaxation of the bulk, in our DFT code (2 atoms): 17 s on 16 vCPUs (AMD EPYC).", "RPBE single points of the bicrystal and the perfect crystal, in our DFT code (68 atoms): 221 s on 16 vCPUs (AMD EPYC).", "RPBE single point of the cleaved cell, in our DFT code (68 atoms): 221 s on 16 vCPUs (AMD EPYC).", "r²SCAN single points of the bicrystal and the perfect crystal, in our DFT code (140 atoms): 1,170 s on 32 vCPUs (AMD EPYC)."]}